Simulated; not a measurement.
{"subject": "a clean grain boundary", "material": "NiSi (MnP type)", "boundary": "(012) twin boundary", "method": "Plane-wave PAW DFT in our DFT code, at 0 K, without vibrations or spin–orbit coupling. The cell is a periodic bicrystal of 92 atoms, with two equivalent boundaries about 12 Å apart. r²SCAN relaxed its atoms (to 0.01 eV/Å, from a shaken start in place of the program's test for saddles) and its third vector, with the other two held at r²SCAN's bulk lattice. The boundary's energy is the bicrystal's excess over the perfect crystal, on the same k-points in the plane. The work of separation is the energy to part one boundary into two faces in the same repeat, so it has no plastic work and no larger reconstruction. The faces are as the cut leaves them, and may keep part of the boundary. r²SCAN relaxed the faces on a coarser mesh, and their energy is on the bicrystal's. The values in PBEsol and RPBE are single points on r²SCAN's structures, scaled evenly to each method's own bulk volume. The bicrystal's mesh has 80 k-points, a Gaussian smearing of 0.15 eV is extrapolated to none, and the smooth cutoff's middle is 480 eV in r²SCAN, 450 eV in PBEsol and 450 eV in RPBE. The search for lower electronic states was on for these energies.", "search": "Potentials only proposed the structures. 850 trials, many with annealing, varied the grains' slide and the boundary's number of atoms, in repeats of up to 2 coincidence cells, at the crystal's own composition. Most ran on the learned potential NEP89, and the learned potential PET-MAD ranked the best. The first two searches, which were independent, ended on the same energy. r²SCAN relaxed 5 candidates, and this is the lowest that ended soundly, or the simplest within 0.003 J/m² plus 0.7% of it. The cut is the weakest that the potential found among 85 flat and wavy ones.", "lab_check": "Our energies of conducting compounds' boundaries have no lab check, as we found no usable measurement.", "our_tests": "These are of samples from all our crystals. Of 62 boundaries searched again, about three times as long and from other seeds, 4 fell by 3 to 5% in energy and no other by over 1%. In 30, grains 1.7 times as thick changed the energy by 1.3% on average (at most 6.5%), and the excess volume by 0.03 Å (10% of its mean). Relaxing 13 again, with no symmetry and the program's own tolerances and test for saddles, left 12 within 0.5%, while one grain of the other transformed. On six, VASP's r²SCAN was within 3% of our DFT code's in the work of separation, and in the energy within 4%, or 0.003 J/m² for a twin of 0.02.", "doubts": ["Its work of separation is an upper bound, as a larger repeat or a further search may find a weaker cut."], "geometry": {"relation": "The upper grain is the lower one turned by 180° about the boundary's normal.", "disorientation_deg": 79, "lower_grain's_directions": {"x": "[100]", "y": "[02-1]"}, "r²SCAN_lattice_constants_A": [5.111, 3.345, 5.569], "space_group": "Pnma", "in_series": ["twins by 180° about the boundary's normal"]}, "boundary_energy_J_m2": {"r²SCAN": 0.956, "PBEsol": 0.937, "RPBE": 0.812}, "r²SCAN_form": {"about": "A bond joins unlike atoms within 2.94 Å, so any between like atoms go uncounted. An atom is disturbed if its nearest shells, of twelve or more atoms, lie, as a root mean square, over a tenth of the shortest bond from their places in either grain. A hole's radius is the distance from its middle to the nearest nucleus. Counts are for one boundary.", "excess_volume_A3_per_A2": 0.16, "repeat_in_coincidence_cells": 1, "repeat's_area_A2": 44.5, "the_boundary's_plane_is": "a mirror", "disturbed_atoms_per_nm2": 49.5, "net_bonds_missing_per_nm2": 0.0, "bonds_cut_in_separation_per_nm2": 27.0, "shortest_distances_A": {"bicrystal": {"Ni–Ni": 2.42, "Ni–Si": 2.24, "Si–Si": 2.45}, "bulk": {"Ni–Ni": 2.64, "Ni–Si": 2.26, "Si–Si": 2.65}}, "roomiest_hole's_radius_A": {"bicrystal": 2.08, "bulk": 1.93}}, "r²SCAN_sites": {"about": "The 12 most disturbed of the boundary's unlike sites, and then the bulk's.", "columns": ["element", "height_over_the_boundary_A", "in_each_repeat", "bonds", "shortest_bond_A", "mean_bond_A", "voronoi_volume_A3", "bader_charge_e"], "rows": [["Ni", 0.0, 1, 6, 2.28, 2.42, 11.6, -0.37], ["Si", 0.0, 1, 6, 2.29, 2.58, 14.5, 0.3], ["Si", 0.0, 1, 6, 2.28, 2.54, 12.9, 0.45], ["Ni", 0.0, 1, 6, 2.28, 2.29, 10.8, -0.8], ["Si", 1.23, 2, 5, 2.24, 2.28, 11.6, 0.48], ["Ni", 0.0, 1, 6, 2.31, 2.55, 13.4, -0.09], ["Si", 0.0, 1, 6, 2.3, 2.32, 12.1, 0.57], ["Ni", 1.26, 2, 6, 2.24, 2.32, 11.2, -0.58], ["Ni", 2.17, 2, 7, 2.24, 2.45, 11.8, -0.49], ["Ni", 1.81, 2, 6, 2.27, 2.33, 11.3, -0.59], ["Si", 1.96, 2, 7, 2.28, 2.42, 12.6, 0.42], ["Si", 1.68, 2, 6, 2.28, 2.35, 12.7, 0.48], ["Ni", "bulk", null, 6, 2.26, 2.34, 11.5, -0.53], ["Si", "bulk", null, 6, 2.26, 2.34, 12.3, 0.53]]}, "r²SCAN_other_forms": [{"repeat_in_coincidence_cells": 2, "boundary_energy_J_m2": 0.963, "excess_volume_A3_per_A2": 0.14}, {"repeat_in_coincidence_cells": 1, "boundary_energy_J_m2": 0.979, "excess_volume_A3_per_A2": -0.02}], "r²SCAN_structure": {"about": "The relaxed bicrystal, in Cartesian Å. One boundary lies at z = 12.47, and the other at about 0.", "cell": [[5.111, 0.0, 0.0], [0.0, 8.704, 0.0], [0.0, 0.0, 24.937]], "atoms": ["Si 0.96 8.42 0.00", "Si 4.27 1.89 0.00", "Si 1.31 5.98 0.00", "Ni 3.59 5.86 0.00", "Ni 0.05 4.02 0.00", "Ni 2.57 3.47 0.00", "Si 3.48 7.78 1.23", "Ni 2.49 1.09 1.26", "Si 1.02 2.81 1.68", "Ni 5.08 0.68 1.81", "Si 4.12 4.53 1.96", "Ni 0.07 6.67 2.17", "Ni 2.61 6.21 2.65", "Si 1.64 8.29 2.89", "Si 3.45 1.53 3.29", "Ni 2.53 3.63 3.32", "Ni 5.08 3.15 3.76", "Si 0.91 5.25 3.79", "Si 4.16 7.10 4.22", "Ni 0.03 0.50 4.41", "Ni 2.60 0.08 4.92", "Si 1.62 2.19 5.01", "Si 3.49 4.00 5.37", "Ni 2.52 6.10 5.41", "Ni 5.08 5.66 5.89", "Si 0.91 7.76 6.02", "Si 4.20 0.95 6.45", "Ni 0.03 3.04 6.58", "Ni 2.60 2.60 7.06", "Si 1.62 4.70 7.10", "Si 3.49 6.52 7.46", "Ni 2.51 8.63 7.55", "Ni 5.08 8.20 8.06", "Si 0.95 1.61 8.25", "Si 4.20 3.45 8.68", "Ni 0.03 5.56 8.71", "Ni 2.58 5.08 9.15", "Si 1.67 7.18 9.18", "Si 3.47 0.41 9.58", "Ni 2.50 2.50 9.82", "Ni 5.04 2.03 10.30", "Si 0.99 4.17 10.51", "Ni 0.03 8.03 10.65", "Si 4.10 5.89 10.79", "Ni 2.62 7.62 11.20", "Si 1.63 0.93 11.24", "Si 4.15 0.28 12.47", "Si 0.84 6.81 12.47", "Si 3.80 2.72 12.47", "Ni 1.52 2.85 12.47", "Ni 5.06 4.69 12.47", "Ni 2.54 5.24 12.47", "Si 1.63 0.93 13.69", "Ni 2.62 7.62 13.73", "Si 4.10 5.89 14.14", "Ni 0.03 8.03 14.28", "Si 0.99 4.17 14.43", "Ni 5.04 2.03 14.64", "Ni 2.50 2.50 15.12", "Si 3.47 0.41 15.36", "Si 1.67 7.18 15.76", "Ni 2.58 5.08 15.79", "Ni 0.03 5.56 16.23", "Si 4.20 3.45 16.26", "Si 0.95 1.61 16.68", "Ni 5.08 8.20 16.87", "Ni 2.51 8.63 17.39", "Si 3.49 6.52 17.47", "Si 1.62 4.70 17.83", "Ni 2.60 2.60 17.88", "Ni 0.03 3.04 18.36", "Si 4.20 0.95 18.49", "Si 0.91 7.76 18.92", "Ni 5.08 5.66 19.05", "Ni 2.52 6.10 19.53", "Si 3.49 4.00 19.57", "Si 1.62 2.19 19.93", "Ni 2.60 0.08 20.02", "Ni 0.03 0.50 20.53", "Si 4.16 7.10 20.72", "Si 0.91 5.25 21.15", "Ni 5.08 3.15 21.18", "Ni 2.53 3.63 21.61", "Si 3.45 1.53 21.65", "Si 1.64 8.29 22.05", "Ni 2.61 6.21 22.29", "Ni 0.07 6.67 22.76", "Si 4.12 4.53 22.97", "Ni 5.08 0.68 23.12", "Si 1.02 2.81 23.26", "Ni 2.49 1.09 23.67", "Si 3.48 7.78 23.71"]}, "run_times": ["search for the boundary's low forms, on the learned potential NEP89 (in LAMMPS) and the learned potential PET-MAD, 2 runs: 1,141 to 1,165 s each on 16 vCPUs (AMD EPYC).", "r²SCAN relaxation of the bulk, in our DFT code (8 atoms): 140 s on 16 vCPUs (AMD EPYC).", "r²SCAN relaxation of one form of the boundary, with single points of it and of the perfect crystal, in our DFT code, 3 runs (92 to 96 atoms): 292 to 477 s each on 16 vCPUs (AMD EPYC).", "r²SCAN relaxation of one form of the boundary, with single points of it and of the perfect crystal, in our DFT code, 2 runs (188 atoms): 419 to 490 s each on 32 vCPUs (AMD EPYC, Intel Xeon).", "r²SCAN single points of the bicrystal and the perfect crystal, in our DFT code, 2 runs (92 to 96 atoms): 668 to 935 s each on 16 vCPUs (AMD EPYC).", "search for the weakest cut, on the learned potential PET-MAD (92 atoms): 118 s on 16 vCPUs (AMD EPYC).", "r²SCAN relaxation and single point of the cleaved cell, in our DFT code (92 atoms): 688 s on 32 vCPUs (AMD EPYC).", "PBEsol relaxation of the bulk, in our DFT code (8 atoms): 64 s on 16 vCPUs (AMD EPYC).", "PBEsol single points of the bicrystal and the perfect crystal, in our DFT code (92 atoms): 326 s on 16 vCPUs (AMD EPYC).", "PBEsol single point of the cleaved cell, in our DFT code (92 atoms): 238 s on 32 vCPUs (AMD EPYC).", "RPBE relaxation of the bulk, in our DFT code (8 atoms): 64 s on 16 vCPUs (AMD EPYC).", "RPBE single points of the bicrystal and the perfect crystal, in our DFT code (92 atoms): 308 s on 16 vCPUs (AMD EPYC).", "RPBE single point of the cleaved cell, in our DFT code (92 atoms): 318 s on 32 vCPUs (AMD EPYC).", "r²SCAN single points of the bicrystal and the perfect crystal, in our DFT code (188 atoms): 1,186 s on 32 vCPUs (AMD EPYC)."]}